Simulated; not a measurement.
{"formula": "CmBr3", "space_group": "Cmcm", "property": "magnetic ground state among collinear orders", "method": {"name": "r²SCAN+rVV10", "program": "dft", "known_error": "On compounds of Ce, Yb and the actinides in our tests, it told rightly whether a magnet has a net moment or is an antiferromagnet in 29 of 41, and gave moments to 30 of 43 that have no magnetic order."}, "notes": ["The moments are spins alone, and a site's is that within a sphere whose radius is about 0.4 of its atom's shortest bond.", "The values with spin–orbit coupling rest on a further run, with no atom moved and the spins started along c. All the others leave it out.", "Nearly all the compounds of Cm from which the hull is built are copies of like elements' compounds, so a missing competing phase is likelier than usual.", "The gap of a halide in r²SCAN+rVV10 is typically 25 to 35% too narrow, by our tests.", "With spin–orbit coupling a gap in r²SCAN+rVV10 is usually too narrow, so it needn't be nearer the real one than the gap without."], "caution": "Some of these results are doubtful; see the notes after them.", "values": {"magnetic_order": "antiferromagnetic", "kind_of_order_is_decided_in_this_method": true, "net_moment_μB_per_formula_unit": 0.0, "site_moments_μB": {"Cm": [6.77, -6.77]}, "with_spin_orbit": {"sizes_of_spin_moments_μB": {"Cm": 6.6}}, "without_it_on_the_same_k_points": {"sizes_of_spin_moments_μB": {"Cm": 6.77}}, "list_of_orders": [{"order": "the ground state's order (spins opposed in all of the Cm–Cm pairs at 4.05 Å, half at 4.99 Å and half at 6.65 Å)", "energy_meV_per_magnetic_atom": -2.2}, {"order": "spins opposed in none of the Cm–Cm pairs at 4.05 Å, none at 4.99 Å and all at 6.65 Å", "energy_meV_per_magnetic_atom": 0.0}, {"order": "parallel spins", "energy_meV_per_magnetic_atom": 0}, {"order": "spins opposed in none of the Cm–Cm pairs at 4.05 Å, half at 4.99 Å and none at 6.65 Å", "energy_meV_per_magnetic_atom": 0.7}]}, "structure": {"cell": {"a": 4.046, "b": 12.669, "c": 9.12}, "sites": [["Cm", "4c", 0, 0.2431, 0.25], ["Br", "4c", 0, 0.5816, 0.25], ["Br", "8f", 0, 0.1452, 0.5653]], "relaxed_in": "r²SCAN+rVV10", "starting_structure": "a guess, made by putting other elements into another crystal's structure, with its cell estimated from like compounds, by learned potentials and a fit to DFT's volumes"}, "ground_state": {"method": "r²SCAN+rVV10", "program": "dft", "energy_above_hull_meV_per_atom": 0}, "notes_on_the_results": {"notes": ["By their coarse meshes of k-points, the list's energies can be several meV off.", "Spins are opposed in all of the Cm–Cm pairs at 4.05 Å and in half at 4.99 Å. The spins form (110) layers 2.0 Å apart, two up and two down.", "This is the lowest state found from seven collinear starts. The list's distances and energies, per Cm, are from rougher runs with fewer k-points, on the structure relaxed from parallel spins. With the two compared states relaxed and with the full k-points, this state lies 2.2 meV per Cm below parallel spins. The list leaves out further states, from +0.8 up."]}}